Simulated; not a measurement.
{"series": "Ordered monolayers: R = 1H,1H,2H,2H-perfluorohexyl; bare Cu(100); 2.25 molecules per nm²", "what_changes": "the head", "about": "These values are gathered from the members' own records, and the series may have further members that aren't given here. A pair of members is compared in the methods that have both. The methods disagree on it if two put it in opposite orders, each by more than any stated margin, and it's otherwise too close to tell if one is within that margin. Signs are counted likewise. A percentage is null where the mean size is within the margin. Agreement between methods doesn't show that they're right.", "quantities": [{"quantity": "the energy of the equation, per molecule, in eV", "methods_and_checks": ["Plane-wave PAW DFT in VASP 6.6.1, at 0 K with no vibrations. rev-vdW-DF2 relaxed the structures, and r²SCAN+rVV10, optB88-vdW and BEEF-vdW are single points on those. These calculations missed our marks against measured monolayers, as their changes of work function are off by 69 to 87%, mostly too negative, and their energies are unchecked. A second, harder search of 55 random layers found a packing over 0.1 eV lower for 3 of them, by up to 0.3 eV (16%). It moved their changes of work function, which depend strongly on the packing, by about 0.14 eV (12%) on average, and by up to 1.6 eV."], "members": [{"member": "R–COOH → RCOO* + ½ H₂", "rev-vdW-DF2": -1.3, "r²SCAN+rVV10": -1.71, "optB88-vdW": -1.64, "BEEF-vdW": -1.02}, {"member": "R–PO(OH)₂ → RPO₃H* + ½ H₂", "rev-vdW-DF2": -1.82, "r²SCAN+rVV10": -2.28, "optB88-vdW": -2.15, "BEEF-vdW": -1.48}, {"member": "R–SH → RS* + ½ H₂", "rev-vdW-DF2": -1.9, "r²SCAN+rVV10": -2.32, "optB88-vdW": -2.09, "BEEF-vdW": -1.52}], "agreement": {"margin": 0.1, "all methods": {"on_each_member's_sign": {"agree": 3, "disagree": 0}, "on_each_pair's_order": {"agree": 2, "disagree": 0, "too_close_to_tell": 1}}, "r²SCAN+rVV10 against rev-vdW-DF2": {"on_each_member's_sign": {"agree": 3, "disagree": 0}, "on_each_pair's_order": {"agree": 2, "disagree": 0, "too_close_to_tell": 1}, "mean_difference": -0.43, "mean_absolute_difference_as_percent_of_the_mean_size": 25.7, "mean_absolute_difference_in_changes_between_members_as_percent_of_their_mean_size": 8.3}, "optB88-vdW against rev-vdW-DF2": {"on_each_member's_sign": {"agree": 3, "disagree": 0}, "on_each_pair's_order": {"agree": 2, "disagree": 0, "too_close_to_tell": 1}, "mean_difference": -0.287, "mean_absolute_difference_as_percent_of_the_mean_size": 17.1, "mean_absolute_difference_in_changes_between_members_as_percent_of_their_mean_size": 25.0}, "BEEF-vdW against rev-vdW-DF2": {"on_each_member's_sign": {"agree": 3, "disagree": 0}, "on_each_pair's_order": {"agree": 2, "disagree": 0, "too_close_to_tell": 1}, "mean_difference": 0.333, "mean_absolute_difference_as_percent_of_the_mean_size": 19.9, "mean_absolute_difference_in_changes_between_members_as_percent_of_their_mean_size": 16.7}}}, {"quantity": "the change of work function, in eV", "methods_and_checks": ["Plane-wave PAW DFT in VASP 6.6.1, at 0 K with no vibrations. rev-vdW-DF2 relaxed the structures, and r²SCAN+rVV10, optB88-vdW and BEEF-vdW are single points on those. These calculations missed our marks against measured monolayers, as their changes of work function are off by 69 to 87%, mostly too negative, and their energies are unchecked. A second, harder search of 55 random layers found a packing over 0.1 eV lower for 3 of them, by up to 0.3 eV (16%). It moved their changes of work function, which depend strongly on the packing, by about 0.14 eV (12%) on average, and by up to 1.6 eV."], "members": [{"member": "R–COOH → RCOO* + ½ H₂", "rev-vdW-DF2": 0.0, "r²SCAN+rVV10": -0.03, "optB88-vdW": 0.03, "BEEF-vdW": 0.11}, {"member": "R–PO(OH)₂ → RPO₃H* + ½ H₂", "rev-vdW-DF2": -0.74, "r²SCAN+rVV10": -0.77, "optB88-vdW": -0.7, "BEEF-vdW": -0.61}, {"member": "R–SH → RS* + ½ H₂", "rev-vdW-DF2": -0.63, "r²SCAN+rVV10": -0.67, "optB88-vdW": -0.6, "BEEF-vdW": -0.52}], "agreement": {"margin": 0.3, "all methods": {"on_each_member's_sign": {"agree": 2, "disagree": 0, "too_close_to_tell": 1}, "on_each_pair's_order": {"agree": 2, "disagree": 0, "too_close_to_tell": 1}}, "r²SCAN+rVV10 against rev-vdW-DF2": {"on_each_member's_sign": {"agree": 2, "disagree": 0, "too_close_to_tell": 1}, "on_each_pair's_order": {"agree": 2, "disagree": 0, "too_close_to_tell": 1}, "mean_difference": -0.0333, "mean_absolute_difference_as_percent_of_the_mean_size": 7.3, "mean_absolute_difference_in_changes_between_members_as_percent_of_their_mean_size": 1.4}, "optB88-vdW against rev-vdW-DF2": {"on_each_member's_sign": {"agree": 2, "disagree": 0, "too_close_to_tell": 1}, "on_each_pair's_order": {"agree": 2, "disagree": 0, "too_close_to_tell": 1}, "mean_difference": 0.0333, "mean_absolute_difference_as_percent_of_the_mean_size": 7.3, "mean_absolute_difference_in_changes_between_members_as_percent_of_their_mean_size": 1.4}, "BEEF-vdW against rev-vdW-DF2": {"on_each_member's_sign": {"agree": 2, "disagree": 0, "too_close_to_tell": 1}, "on_each_pair's_order": {"agree": 2, "disagree": 0, "too_close_to_tell": 1}, "mean_difference": 0.117, "mean_absolute_difference_as_percent_of_the_mean_size": 25.5, "mean_absolute_difference_in_changes_between_members_as_percent_of_their_mean_size": 2.7}}}]}